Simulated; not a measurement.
{"title": "Ordered monolayers of R–SH (R = phenyl) on bare monoclinic HfO₂(001)", "method": "Plane-wave PAW DFT in VASP 6.6.1, at 0 K with no vibrations. rev-vdW-DF2 relaxed the structures, and r²SCAN+rVV10, optB88-vdW and BEEF-vdW are single points on those. The three vdW-DFs use VASP's recommended PAW datasets at 500 eV, and r²SCAN+rVV10 harder ones at 600 eV. The single points have real-space projectors, a dipole correction and on a metal a finer mesh of k-points than the relaxations. Smearing is Gaussian, of 0.15 eV on a metal and otherwise 0.03, and energies are extrapolated to none. At each density, rigid molecules with extended chains were packed from random starts, the learned potential PET-MAD-S with D3 relaxed and varied the best of those, and DFT relaxed the lowest few. The free molecule is the lowest of up to four conformers, with its chain extended. A second search on the potential began from the lowest arrangements of the heads and their protons that it had found with ethyl tails.", "known_errors": "This kind of calculation missed our marks against measured monolayers, each of which was compared at its measured density, or else at the one with the lowest energy per molecule. For 33 layers the change of work function was off by 0.5 to 0.6 eV (69 to 87%, by the functional), mostly too negative, which is about as poor as guessing one value. Only 8 of those were measured from a clean face, and there rev-vdW-DF2 was off by 0.4 eV (56%). The tilts of 22 were off by 23° (109%), mostly too large. The thicknesses of 13 were off by 18%, and the densities of 18 by 19%, both mostly too small. The energies are unchecked. A second, harder search of 55 random layers found a packing over 0.1 eV lower for 3 of them, by up to 0.3 eV (16%). It moved their changes of work function, which depend strongly on the packing, by about 0.14 eV (12%) on average, and by up to 1.6 eV. Finer k-points moved 16 layers' energies by at most 0.02 eV (0.3% on average). The layer is a perfect crystal with at most three molecules in its cell, on a flat face. So small a cell can space the heads unevenly, which overstates a layer's crowding. A real layer has disordered chains, domains and pinholes, and may rebuild the face, as thiolates do on Cu, Ag and Au by binding adatoms. The search started from the stated form of the head, with acidic protons free to move, so another form may be lower. No barrier to forming the layer, or to its falling apart, was calculated. The energies leave out the entropy that a gas loses on binding, and any solvent, so they don't by themselves say which density forms. ", "face": {"name": "bare monoclinic HfO₂(001)", "made": "The slab was cut from the bulk crystal, with 4 trilayers, of which the lowest is held. Its back is bare and relaxed. It keeps the lattice constants of r²SCAN+rVV10, and was relaxed again in each layer's own cell.", "reference": "In some cells the clean face takes another form, which in rev-vdW-DF2 lowers its energy by 0.26 eV per nm², and changes its work function by +0.32 eV. The energies and changes of work function all count from that form, whose gain per area and vacuum level are from runs in one such cell."}, "molecule": {"formula": "C₆H₆S", "smiles": "Sc1ccccc1", "R": "phenyl"}, "equation": "R–SH → RS* + H*", "notation": "* marks what is on the face, and a negative energy is downhill from the clean face and the gas. The H* is on one of the face's anions. A tilt is from the face's normal, and the thickness runs from the clean face's highest atom to each molecule's highest, both other than H, and is averaged over the cell's molecules. The change of work function is that of the vacuum level over the face, against that under the slab. It leaves out band bending.", "layers": [{"molecules_per_nm²": 3.79, "area_per_molecule_Å²": 26.4, "molecules_in_the_cell": 2, "k_points": "3×3", "energy_of_the_equation_per_molecule_eV": {"rev-vdW-DF2": -1.6, "r²SCAN+rVV10": -1.85, "optB88-vdW": -1.78, "BEEF-vdW": -1.01}, "energy_per_area_in_rev-vdW-DF2_eV_per_nm²": -6.0, "change_of_work_function_eV": {"rev-vdW-DF2": -1.63, "r²SCAN+rVV10": -1.62, "optB88-vdW": -1.62, "BEEF-vdW": -1.54}, "tilt_of_each_tail_degrees": [48, 48], "thickness_Å": 4.6, "each_molecule's_bonds_to_the_face_Å": ["S–Hf 2.61, S–Hf 3.04", "S–Hf 2.61, S–Hf 3.03"], "packings_relaxed_with_the_potential": 353, "DFT's_other_packings_above_it_eV_per_molecule": [0.0, 0.05]}, {"molecules_per_nm²": 2.53, "area_per_molecule_Å²": 39.6, "molecules_in_the_cell": 2, "k_points": "2×3", "energy_of_the_equation_per_molecule_eV": {"rev-vdW-DF2": -1.78, "r²SCAN+rVV10": -2.04, "optB88-vdW": -1.97, "BEEF-vdW": -1.35}, "energy_per_area_in_rev-vdW-DF2_eV_per_nm²": -4.5, "change_of_work_function_eV": {"rev-vdW-DF2": -1.03, "r²SCAN+rVV10": -1.02, "optB88-vdW": -1.03, "BEEF-vdW": -0.96}, "tilt_of_each_tail_degrees": [40, 55], "thickness_Å": 4.1, "each_molecule's_bonds_to_the_face_Å": ["S–Hf 2.58, S–Hf 3.03", "S–Hf 2.50"], "packings_relaxed_with_the_potential": 314, "DFT's_other_packings_above_it_eV_per_molecule": [0.03, 0.16], "notes_on_the_results": {"doubts": ["One of the face's O has moved by 2.3 Å under the layer, and the values include that change of the face."]}}], "between_the_densities": {"molecules_per_nm²_with_the_lowest_energy_per_molecule": {"rev-vdW-DF2": 2.53, "r²SCAN+rVV10": 2.53, "optB88-vdW": 2.53, "BEEF-vdW": 2.53}, "one_density_is_within_0.05_eV_of_the_lowest_in_every_method": true, "energy_of_each_added_molecule_eV": {"from 2.53 to 3.79 per nm²": {"rev-vdW-DF2": -1.2, "r²SCAN+rVV10": -1.5, "optB88-vdW": -1.4, "BEEF-vdW": -0.3}}, "note": "An added molecule's energy is a small difference between two layers, which magnifies their errors several times."}, "structure_of_one_layer": {"molecules_per_nm²": 3.79, "cell_Å": [[-5.089, 5.184, 0.0], [-5.089, -5.184, 0.0], [0.0, 0.0, 36.0]], "atoms_Å": ["O -6.14 -1.50 1.00 held", "O -3.80 1.03 1.26 held", "Hf -7.37 -0.23 1.89 held", "Hf -4.98 2.40 2.10 held", "O -8.63 -1.51 2.67 held", "O -1.46 1.30 3.00 held", "O -6.24 -1.22 3.57", "O -4.23 1.62 4.02", "Hf -7.70 -2.37 4.46", "Hf -0.34 0.22 4.83", "O -8.91 -0.97 5.25", "O -1.92 1.30 5.75", "O -6.56 -1.36 6.16", "O -4.68 0.93 6.72", "Hf -8.10 -0.23 7.08", "Hf -5.88 -2.83 7.50", "O -4.20 3.51 7.85", "O -2.32 1.24 8.41", "O -6.96 -1.28 8.80", "O -5.09 -3.49 9.40", "Hf -3.49 2.88 9.75", "Hf -1.13 0.14 10.06", "O -4.58 4.34 10.46", "O -2.58 1.43 10.95", "O -6.14 3.69 1.00 held", "O -8.89 1.03 1.26 held", "Hf -2.28 -0.23 1.89 held", "Hf -4.98 -2.79 2.10 held", "O -3.54 -1.51 2.67 held", "O -6.55 1.30 3.00 held", "O -6.24 3.97 3.57", "O -4.23 -3.56 4.02", "Hf -2.61 -2.37 4.46", "Hf -5.43 0.22 4.83", "O -3.82 -0.97 5.25", "O -7.01 1.30 5.75", "O -1.47 -1.36 6.16", "O -4.68 -4.26 6.72", "Hf -3.01 -0.23 7.08", "Hf -5.88 2.36 7.50", "O -4.20 -1.67 7.85", "O -7.40 1.24 8.41", "O -1.87 -1.28 8.80", "O -5.09 1.69 9.40", "Hf -3.49 -2.30 9.75", "Hf -6.22 0.14 10.06", "O -4.58 -0.85 10.46", "O -7.67 1.43 10.95", "S -7.24 -1.02 12.16", "C -6.20 -1.98 13.22", "C -6.32 -1.73 14.60", "C -5.60 -2.47 15.53", "C -4.75 -3.50 15.11", "C -4.62 -3.77 13.74", "C -5.32 -3.00 12.81", "H -7.00 -0.94 14.93", "H -5.70 -2.25 16.59", "H -4.19 -4.10 15.84", "H -3.98 -4.59 13.40", "H -5.20 -3.19 11.75", "S -2.15 -1.02 12.16", "C -1.12 -1.98 13.22", "C -0.23 -2.99 12.82", "C 0.47 -3.76 13.75", "C 0.33 -3.50 15.11", "C -0.54 -2.49 15.53", "C -1.26 -1.74 14.60", "H -0.10 -3.17 11.75", "H 1.12 -4.57 13.41", "H 0.88 -4.10 15.84", "H -0.66 -2.28 16.60", "H -1.95 -0.96 14.94", "H -7.70 1.46 11.93", "H -2.61 1.46 11.93"]}, "run_times": ["rev-vdW-DF2 relaxation of a molecule in VASP, with the learned potential PET-MAD-S choosing the steps (13 atoms): 258 s on 32 vCPUs (AMD EPYC).", "single points of a molecule in VASP, in rev-vdW-DF2, optB88-vdW, BEEF-vdW (13 atoms): 193 s on 32 vCPUs (AMD EPYC).", "single points of a molecule in VASP, in r²SCAN+rVV10 (13 atoms): 223 s on 32 vCPUs (AMD EPYC).", "search over packings with the learned potential PET-MAD-S and D3, 12 runs (66 to 98 atoms): 295 to 800 s each on 32 vCPUs (AMD EPYC, Intel Xeon).", "rev-vdW-DF2 relaxation in VASP, with the learned potential PET-MAD-S choosing the steps, 8 runs (72 to 98 atoms): 490 to 1,965 s each on 32 vCPUs (AMD EPYC, Intel Xeon).", "rev-vdW-DF2 relaxation in VASP, with the learned potential PET-MAD-S choosing the steps, 3 runs (48 atoms): 477 to 882 s each on 16 vCPUs (AMD EPYC).", "single points in VASP, in rev-vdW-DF2, optB88-vdW, BEEF-vdW, 3 runs (72 to 98 atoms): 627 to 874 s each on 32 vCPUs (AMD EPYC, Intel Xeon).", "single points in VASP, in r²SCAN+rVV10, 4 runs (48 to 98 atoms): 768 to 2,218 s each on 32 vCPUs (AMD EPYC, Intel Xeon).", "single points in VASP, in rev-vdW-DF2, with spin, 2 runs (74 to 98 atoms): 462 to 904 s each on 32 vCPUs (AMD EPYC, Intel Xeon).", "single points in VASP, in rev-vdW-DF2, optB88-vdW, BEEF-vdW (48 atoms): 1,953 s on 16 vCPUs (AMD EPYC)."]}